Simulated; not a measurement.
{"property": "segregation of a dopant, solute or vacancy to a planar fault", "host": "Cu", "host_structure": "fcc", "fault": "top of the slip by 1/2[1 -1 0] on (1 1 0)", "guest": "Cd on a site of Cu", "series": ["Guests on sites of Cu at the top of the slip by 1/2[1 -1 0] on (1 1 0) in fcc Cu"], "definition": "A segregation energy is that of the cell with the guest at a site, less that with it at the reference, 10.8 Å from the fault's middle. A negative one means that the fault binds the guest. The crystal has slipped by 0.50 of the vector, where its energy is highest, so a negative one lowers the barrier to slip.", "method": "r²SCAN, with plane waves and PAW, in a fixed periodic cell of 136 sites, in which the faults lie 22 Å apart and the guest 8.8 Å from its images. The learned potential PET-MAD, which knows no charge, relaxed 15 starts, with the guest or its neighbours pushed off each site. r²SCAN relaxed every atom, from each ideal site, keeping each start's symmetry, with each atomic plane's centre held sideways. The plane waves faded out smoothly about a cutoff of 450 eV, with Gaussian smearing of 0.2 eV, and energies are taken to zero width. It was relaxed on 4×4×1 k-points, and its energy is on 7×7×2. The DFT code's search for lower electronic states ran on each final structure, on the coarser mesh, and included magnetic ones. PBEsol and RPBE repeated the main sites as single points on r²SCAN's structures, at 360 and 360 eV. The structures were scaled by 0.997 for PBEsol and 1.027 for RPBE, which brings the pure host to that functional's own volume. There is no spin–orbit coupling, and no vibration or temperature. Neighbours are listed out to 3.08 Å, or to 1.22 times the nearest one's distance if that is more.", "known_errors": "These segregation energies haven't been checked against measurements. Wider or longer cells, or denser k-meshes, moved the energies of ten substitutional solutes in nonmagnetic elemental metals by 0.005 eV (5%) on average, and at most by 0.02. Larger cells weren't tried in compounds. A search with three times the starts and no symmetry changed one of 13 cases drawn at random, none of them an interstitial, by over 0.01 eV. That was Ni in TiN, by 0.06, which can leave its site in several directions. A metal's expansion is an estimate, corrected by the finer mesh's stress and a guessed stiffness, and can differ by 0.05 Å from its relaxed structure's.", "segregation_energy_on_the_site_nearest_the_fault's_middle_eV": {"r2SCAN": -0.133, "PBEsol": -0.122, "RPBE": -0.116}, "agreement": "The methods agree on the sign. They span 0.017, or 14% of their mean size.", "sites": [{"height_ang": -0.75, "segregation_energy_eV": {"r2SCAN": -0.133, "PBEsol": -0.122, "RPBE": -0.116}, "r2SCAN": {"without_the_guest": {"neighbours_ang": "2 Cu at 2.328, 1 Cu at 2.465, 4 Cu at 2.476, 2 Cu at 2.528, 2 Cu at 2.932", "bader_charge_e": -0.02}, "neighbours_ang": "2 Cu at 2.454, 4 Cu at 2.609, 1 Cu at 2.645, 2 Cu at 2.651, 2 Cu at 2.893", "move_off_the_site_ang": 0.12, "bader_charge_e": 0.22, "segregation_on_the_coarser_mesh_eV": -0.138}}, {"height_ang": -1.9, "segregation_energy_eV": {"r2SCAN": -0.111, "PBEsol": -0.108, "RPBE": -0.097}, "r2SCAN": {"without_the_guest": {"neighbours_ang": "4 Cu at 2.476, 2 Cu at 2.528, 4 Cu at 2.551, 1 Cu at 2.557, 2 Cu at 2.932", "bader_charge_e": 0.01}, "neighbours_ang": "4 Cu at 2.578, 2 Cu at 2.606, 4 Cu at 2.647, 1 Cu at 2.699, 2 Cu at 2.870", "move_off_the_site_ang": 0.09, "bader_charge_e": 0.21, "segregation_on_the_coarser_mesh_eV": -0.113}}, {"height_ang": -3.21, "segregation_energy_eV": {"r2SCAN": -0.005}, "r2SCAN": {"without_the_guest": {"neighbours_ang": "1 Cu at 2.465, 1 Cu at 2.514, 4 Cu at 2.520, 2 Cu at 2.528, 4 Cu at 2.551", "bader_charge_e": 0.0}, "neighbours_ang": "1 Cu at 2.584, 6 Cu at 2.603, 1 Cu at 2.612, 4 Cu at 2.623", "move_off_the_site_ang": 0.02, "bader_charge_e": 0.19, "segregation_on_the_coarser_mesh_eV": -0.004}}, {"height_ang": -9.52, "segregation_energy_eV": {"r2SCAN": -0.002}, "r2SCAN": {"without_the_guest": {"neighbours_ang": "12 Cu at 2.529", "bader_charge_e": 0.0}, "neighbours_ang": "10 Cu at 2.606, 2 Cu at 2.620", "move_off_the_site_ang": 0.0, "bader_charge_e": 0.19, "segregation_on_the_coarser_mesh_eV": -0.003}}, {"height_ang": 10.78, "role": "the reference", "stands_at_eV": 0.0, "r2SCAN": {"without_the_guest": {"neighbours_ang": "12 Cu at 2.529", "bader_charge_e": 0.0}, "neighbours_ang": "6 Cu at 2.605, 4 Cu at 2.607, 2 Cu at 2.619", "move_off_the_site_ang": 0.0, "bader_charge_e": 0.19}}], "relaxation_volume_at_the_reference_from_the_cell's_pressure_r2SCAN_ang3": 8.3, "clean_fault_r2SCAN": {"energy_mJ_per_m2": 772, "expansion_along_the_normal_ang": 0.07, "volume_for_each_site_ang3": 11.47}, "perfect_crystal_r2SCAN": {"space_group": "Fm-3m (225)", "unstrained_cell_to_which_the_indices_refer": {"a_ang": 3.576, "b_ang": 3.576, "c_ang": 3.576, "alpha": 90.0, "beta": 90.0, "gamma": 90.0}, "bulk_modulus_at_fixed_shape_and_sites_GPa": 162}, "structures_r2SCAN": {"about": "The atoms are those nearest the guest, in Å from it, with z along the fault's normal.", "cell_ang": [[5.057, -7.151, 0.0], [5.057, 7.151, 0.0], [0.0, -1.788, 21.56]], "at_a_height_of_-0.75_ang": ["Cd 0.000 0.000 0.000", "Cu 0.000 1.900 1.553", "Cu 0.000 -1.899 1.554", "Cu 1.309 1.807 -1.352", "Cu -1.310 -1.806 -1.353", "Cu 1.310 -1.806 -1.353", "Cu -1.309 1.807 -1.352", "Cu 0.000 0.000 -2.645", "Cu 2.647 0.001 -0.146", "Cu -2.647 0.001 -0.146", "Cu 1.256 0.001 2.607", "Cu -1.256 0.001 2.607", "Cu 2.484 1.782 1.378", "Cu -2.485 -1.780 1.378", "Cu -2.484 1.782 1.378", "Cu 2.485 -1.780 1.378", "Cu 0.000 -3.510 -0.141", "Cu 0.000 3.513 -0.140", "Cu 2.541 0.001 -2.608", "Cu -2.541 0.001 -2.608", "Cu 0.000 1.807 3.934", "Cu 0.000 -1.805 3.935", "Cu 2.528 3.577 -0.118", "Cu -2.528 3.577 -0.118", "Cu 3.814 1.822 -1.295", "Cu -3.814 1.822 -1.295", "Cu 0.000 3.563 -2.619", "Cu 0.000 -3.562 -2.619", "Cu 1.267 1.786 -3.871", "Cu -1.267 -1.785 -3.871"], "at_the_reference": ["Cd 0.000 0.000 0.000", "Cu 2.602 0.000 0.000", "Cu -2.602 0.000 0.000", "Cu 1.301 -1.837 1.313", "Cu 1.301 1.837 -1.313", "Cu -1.301 -1.837 1.313", "Cu -1.301 1.837 -1.313", "Cu 1.301 -1.838 -1.314", "Cu 1.301 1.838 1.314", "Cu -1.301 -1.838 -1.314", "Cu -1.301 1.838 1.314", "Cu 0.000 0.000 -2.619", "Cu 0.000 0.000 2.619", "Cu 0.000 3.559 0.000", "Cu 0.000 -3.559 0.000", "Cu 2.529 0.000 -2.535", "Cu 2.529 0.000 2.535", "Cu -2.529 0.000 -2.535", "Cu -2.529 0.000 2.535", "Cu -2.528 -3.576 0.000", "Cu -2.528 3.576 0.000", "Cu 3.803 -1.803 1.272", "Cu 3.803 1.803 -1.272", "Cu -3.803 -1.803 1.272", "Cu -3.803 1.803 -1.272", "Cu 0.000 -3.581 2.556", "Cu 0.000 3.581 -2.556", "Cu 0.000 3.581 2.556", "Cu 0.000 -3.581 -2.556", "Cu 1.265 -1.790 3.829"]}, "run_times": ["r²SCAN relaxation of the perfect crystal, in the DFT code (1 atoms): 12 s on 8 vCPUs (AMD EPYC).", "r²SCAN single points of the perfect crystal, in the DFT code (17 atoms): 338 s on 8 vCPUs (AMD EPYC).", "r²SCAN relaxations and single points along a slip, in the DFT code (17 atoms): 1,095 s on 16 vCPUs (AMD EPYC).", "a search of a guest's sites and forms on the learned potential PET-MAD (136 atoms): 43 s on 16 vCPUs (Intel Xeon).", "r²SCAN runs of the wide cell without a guest, in the DFT code, 2 runs (136 atoms): 185 to 1,100 s each on 16 vCPUs (Intel Xeon, Intel Xeon 6975P-C).", "r²SCAN relaxation and single point of a guest at one site, in the DFT code, 5 runs (136 atoms): 2,419 to 3,947 s each on 16 vCPUs (AMD EPYC 9755, Intel Xeon).", "PBEsol search for the perfect crystal's volume, in the DFT code (1 atoms): 4 s on 8 vCPUs (AMD EPYC).", "PBEsol single points on r²SCAN's structures, in the DFT code, 3 runs (136 atoms): 720 to 1,660 s each on 16 vCPUs (Intel Xeon).", "RPBE search for the perfect crystal's volume, in the DFT code (1 atoms): 6 s on 8 vCPUs (AMD EPYC).", "RPBE single points on r²SCAN's structures, in the DFT code, 3 runs (136 atoms): 306 to 829 s each on 16 vCPUs (AMD EPYC, Intel Xeon, Intel Xeon 6975P-C)."]}